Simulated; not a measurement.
{"formula": "Ni9InSi2", "space_group": "P4/mmm", "property": "plasma frequency and Fermi velocity", "method": {"name": "r²SCAN", "program": "The DFT code and BoltzTraP2 26.3.1", "known_error": "In our tests on 28 metals, its plasma frequencies missed the measured ones by 13% in the median and were mostly too high, most of all in the magnets Fe and FeSn, at 1.7 and 2.6 times the measured."}, "notes": ["BoltzTraP2 interpolated the bands from 164 irreducible k-points. The sums over the Fermi surface are at 300 K, without spin–orbit coupling. The plasma frequency is Drude's, unscreened. All electrons are taken to have one mean free path λ, which isn't calculated. Correlations that make electrons heavier are left out.", "These are the figures of the magnetic order that is given, and can change much with that order."], "caution": "The crystal's structure or ground state is in some doubt; see the notes after the results.", "values": {"plasma_frequency_eV": 2.38, "rms_fermi_velocity_1e5_m_per_s": 1.89, "resistivity_times_mean_free_path_1e-16_ohm_m2": 20.4, "lowest_plasma_frequency_eV": 1.89, "highest_plasma_frequency_eV": 2.59, "resistivity_times_mean_free_path_along_best_axis_1e-16_ohm_m2": 17.3, "resistivity_times_mean_free_path_along_worst_axis_1e-16_ohm_m2": 31.9, "spin_polarisation_of_current_percent": 23}, "structure": {"cell": {"a": 3.551, "c": 10.601}, "sites": [["Ni", "1a", 0, 0, 0], ["Ni", "2e", 0, 0.5, 0.5], ["Ni", "2g", 0, 0, 0.3425], ["Ni", "4i", 0, 0.5, 0.1854], ["In", "1c", 0.5, 0.5, 0], ["Si", "2h", 0.5, 0.5, 0.3382]], "relaxed_in": "r²SCAN", "starting_structure": "a guess, made by putting other elements into a known structure and scaling its cell"}, "ground_state": {"method": "r²SCAN", "program": "dft", "energy_above_hull_meV_per_atom": 34, "magnetic_order": "ferromagnetic", "kind_of_order_is_decided_in_this_method": false}, "notes_on_the_results": {"notes": ["The plasma frequency is 2.59 eV in the ab plane and 1.89 along c, with a root mean square of 2.38.", "The resistivity times λ is 17.3 × 10⁻¹⁶ Ω m² in the ab plane and 31.9 along c, with a harmonic mean of 20.4.", "The mean plasma frequency is 1.87 eV for the majority spin and 1.48 eV for the minority spin, which add in squares. In these sums the two spins have 0.10 and 0.58 states per eV and atom, with root-mean-square velocities of 3.90 and 1.27 × 10⁵ m/s. With one relaxation time, the current's spin polarisation is 23%, in favour of the majority spin.", "The remaining notes are on the crystal's structure and ground state.", "The magnetic order is undecided, since the lowest states are too close to rank with confidence. DFT often gives a metal weak moments that the real one lacks, so this one's may not be real."]}, "run_times": {"this_property": ["r²SCAN single point with band energies, 3 runs (12 atoms, 784 k-points, spin-polarised): from 16 s (bands at 60 k-points) to 47 s (bands at 320 k-points) on 16 vCPUs, summing to 81 s.", "BoltzTraP2, band interpolation and Boltzmann transport, 2 runs (12 atoms, 25 bands): 6 s (164 irreducible k-points) and 7 s (60 irreducible k-points) on 4 vCPUs (Intel Xeon).", "Together these used 22 vCPU-minutes."]}}